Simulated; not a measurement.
{"property": "energy of slip along a plane", "host": "Si", "host_structure": "diamond-cubic", "slip": "slip by 1/2[1 -1 0] on (1 1 1), in the shuffle set", "condition": "2×10²⁰ free holes per cm³", "series": ["The slip by 1/2[1 -1 0] on (1 1 1), in the shuffle set in diamond-cubic Si, by free carriers"], "definition": "It's the generalised stacking-fault energy: the excess over the perfect crystal, for each unit of area, as the crystal above a plane slips on that below. Its highest value is the unstable fault energy, and isn't a dislocation's Peierls barrier. On the straight path the atoms and the cell relax only along the normal. Its second half mirrors its first. On the free path they also relax sideways, at right angles to the vector. No atom relaxes along the vector, and the plane keeps its smallest cell, so a lower route may exist. The carriers have a uniform background of opposite charge in place of dopants, in the neutral crystal's lattice. The smearing weakens their binding, and a deep level can draw only on the carriers of this short cell.", "method": "r²SCAN, with plane waves and PAW, in a leaning periodic cell of 14 atoms with no vacuum, and one slip plane in its 22 Å. The learned potential PET-MAD mapped 143 shifts, up to 1.4 Å to either side of the straight path, in the unstrained neutral crystal. Its lowest route gave the free path's starts. The plane waves faded out smoothly about a cutoff of 300 eV, with Gaussian smearing of 0.1 eV, and energies are taken to zero width. It was relaxed on 10×10×1 k-points, and its energy is on 21×21×2. The DFT code's search for lower electronic states ran on each final structure, and included magnetic ones. HSE06, PBEsol and LDA repeated the highest points as single points on r²SCAN's structures, at 300, 300 and 300 eV. The structures were scaled by 0.998 for PBEsol and 0.992 for LDA, which brings the pure host to that functional's own volume. HSE06 took the coarser mesh, and its energies add r²SCAN's change from that to the finer one. There is no spin–orbit coupling, and no vibration or temperature. Neighbours are listed out to 2.88 Å, or to 1.22 times the nearest one's distance if that is more.", "known_errors": "The energy of slip hasn't been checked against measurements. Cells half as long again moved six curves' tops by 0.3% on average. A search on a wider grid, with about four times the points, found no lower unbroken path for any of 20 curves drawn at random. The effect of strain or of carriers hasn't been checked against measurements.", "doubts": ["Some of these results are doubtful; see the notes after them."], "geometry_r2SCAN": {"vector_in_the_printed_cells_ang": [1.925, -3.334, 0.0], "its_length_ang": 3.85, "gap_between_the_atomic_planes_ang": 2.358}, "straight_path": {"highest_energy_mJ_per_m2": {"r2SCAN": 1819, "HSE06": 1890, "PBEsol": 1455, "LDA": 1488}, "agreement": "The methods agree on the sign. They span 435, or 26% of their mean size.", "its_share_of_the_vector": 0.5, "steepest_slope_r2SCAN_GPa": 16.28, "curve_r2SCAN": {"share_of_the_vector": [0.071, 0.143, 0.214, 0.286, 0.357, 0.429, 0.5], "energy_mJ_per_m2": [54.3, 215, 487, 865, 1305, 1673, 1819], "restoring_stress_GPa": [3.87, 7.86, 11.88, 15.46, 15.5, 10.29, 0.0], "expansion_along_the_normal_ang": [0.0, -0.01, -0.03, -0.05, -0.06, -0.08, -0.08], "shortest_distance_across_the_plane_ang": ["Si–Si 2.36", "Si–Si 2.38", "Si–Si 2.42", "Si–Si 2.48", "Si–Si 2.57", "Si–Si 2.71", "Si–Si 2.89"]}, "at_the_highest_point_r2SCAN": {"on_the_coarser_mesh_mJ_per_m2": 1839, "nearest_inequivalent_atoms": [{"element": "Si", "height_ang": -5.07, "neighbours_ang": "4 Si at 2.357", "bader_charge_e": 0.0}, {"element": "Si", "height_ang": -4.29, "neighbours_ang": "3 Si at 2.356, 1 Si at 2.368", "bader_charge_e": -0.01}, {"element": "Si", "height_ang": -1.92, "neighbours_ang": "1 Si at 2.368, 3 Si at 2.377", "bader_charge_e": 0.08}, {"element": "Si", "height_ang": -1.07, "neighbours_ang": "3 Si at 2.377, 2 Si at 2.886", "bader_charge_e": -0.06}], "cell_ang": [[3.85, 0.0, 0.0], [1.925, 3.334, 0.0], [-0.962, -0.556, 21.92]], "atoms_ang": ["Si 0.000 0.000 1.226", "Si 1.925 1.111 2.011", "Si 1.925 1.111 4.370", "Si 3.850 2.223 5.150", "Si 3.850 2.223 7.518", "Si 0.000 0.000 8.361", "Si 2.887 1.667 10.511", "Si 4.812 2.778 11.354", "Si 4.812 2.778 13.722", "Si 0.962 0.556 14.503", "Si 0.962 0.556 16.861", "Si 2.887 1.667 17.647", "Si 2.887 1.667 20.003", "Si 4.812 2.778 20.790"]}}, "free_path": {"highest_energy_mJ_per_m2": {"r2SCAN": 1751, "HSE06": 1821, "PBEsol": 1385, "LDA": 1416}, "agreement": "The methods agree on the sign. They span 436, or 27% of their mean size.", "its_share_of_the_vector": 0.5, "curve_r2SCAN": {"share_of_the_vector": [0.071, 0.143, 0.214, 0.286, 0.357, 0.429, 0.5, 0.571, 0.643, 0.714, 0.786, 0.857, 0.929], "energy_mJ_per_m2": [54.4, 215, 484, 857, 1280, 1620, 1751, 1620, 1280, 857, 484, 215, 54.3], "restoring_stress_GPa": [3.88, 7.81, 11.75, 15.13, 14.55, 9.38, 0.0, -9.38, -14.55, -15.13, -11.75, -7.81, -3.88], "expansion_along_the_normal_ang": [0.01, -0.01, -0.03, -0.05, -0.08, -0.1, -0.1, -0.1, -0.08, -0.05, -0.03, -0.01, 0.01], "move_to_the_side_ang": [-0.01, -0.03, -0.07, -0.13, -0.25, -0.38, -0.45, -0.38, -0.25, -0.13, -0.07, -0.03, -0.01], "shortest_distance_across_the_plane_ang": ["Si–Si 2.36", "Si–Si 2.38", "Si–Si 2.42", "Si–Si 2.47", "Si–Si 2.56", "Si–Si 2.69", "Si–Si 2.87", "Si–Si 2.69", "Si–Si 2.56", "Si–Si 2.47", "Si–Si 2.42", "Si–Si 2.38", "Si–Si 2.36"]}, "at_the_highest_point_r2SCAN": {"on_the_coarser_mesh_mJ_per_m2": 1770, "nearest_inequivalent_atoms": [{"element": "Si", "height_ang": -5.06, "neighbours_ang": "4 Si at 2.357", "bader_charge_e": 0.0}, {"element": "Si", "height_ang": -4.28, "neighbours_ang": "3 Si at 2.356, 1 Si at 2.365", "bader_charge_e": 0.0}, {"element": "Si", "height_ang": -1.91, "neighbours_ang": "1 Si at 2.349, 1 Si at 2.365, 2 Si at 2.395", "bader_charge_e": 0.07}, {"element": "Si", "height_ang": -1.06, "neighbours_ang": "1 Si at 2.349, 2 Si at 2.395, 2 Si at 2.874", "bader_charge_e": -0.06}], "cell_ang": [[3.85, 0.0, 0.0], [1.925, 3.334, 0.0], [-1.352, -0.781, 21.904]], "atoms_ang": ["Si 0.085 0.049 1.232", "Si 2.010 1.160 2.018", "Si 2.023 1.168 4.376", "Si 3.947 2.279 5.159", "Si 3.837 2.216 7.520", "Si -0.041 -0.024 8.370", "Si 2.714 1.567 10.499", "Si 4.610 2.661 11.348", "Si 4.500 2.598 13.710", "Si 0.649 0.375 14.492", "Si 0.663 0.383 16.850", "Si 2.587 1.494 17.636", "Si 2.585 1.492 19.993", "Si 4.510 2.604 20.780"]}}, "perfect_crystal_r2SCAN": {"space_group": "Fd-3m (227)", "unstrained_cell_to_which_the_indices_refer": {"a_ang": 5.444, "b_ang": 5.444, "c_ang": 5.444, "alpha": 90.0, "beta": 90.0, "gamma": 90.0}, "bulk_modulus_at_fixed_shape_and_sites_GPa": 97, "unstrained_gap_eV": 0.77, "atoms": [{"element": "Si", "neighbours_ang": "4 Si at 2.358", "bader_charge_e": 0.0}]}, "notes_on_the_results": {"doubts": ["In HSE06 the DFT code warned of gap_may_close. That is a numerical caution on a cell with little or no gap, and not a finding."]}, "run_times": ["r²SCAN relaxation of the perfect crystal, in the DFT code (2 atoms): 6 s on 8 vCPUs (AMD EPYC).", "a search of paths of slip on the learned potential PET-MAD (8 atoms): 26 s on 16 vCPUs (AMD EPYC).", "r²SCAN single points of the perfect crystal, in the DFT code (14 atoms): 24 s on 8 vCPUs (AMD EPYC).", "r²SCAN relaxations and single points along a slip, in the DFT code, 3 runs (14 atoms): 30 to 442 s each on 16 vCPUs (AMD EPYC).", "HSE06 single points on r²SCAN's structures, in the DFT code (14 atoms): 17 s on one H200.", "PBEsol search for the perfect crystal's volume, in the DFT code (2 atoms): 4 s on 8 vCPUs (AMD EPYC).", "PBEsol single points on r²SCAN's structures, in the DFT code (14 atoms): 28 s on 16 vCPUs (AMD EPYC).", "LDA search for the perfect crystal's volume, in the DFT code (2 atoms): 4 s on 8 vCPUs (AMD EPYC).", "LDA single points on r²SCAN's structures, in the DFT code (14 atoms): 24 s on 16 vCPUs (AMD EPYC)."]}